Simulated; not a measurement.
{"property": "how strain changes a point defect's energies", "host": "zinc-blende CdTe", "formula": "CdTe", "defect": "In on a site of Cd", "symbol": "In_Cd", "method": "Plane-wave PAW DFT, in a supercell of 256 sites with one k-point away from Γ, Gaussian smearing of 0.01 eV and no symmetry, at 0 K and without vibrations, dispersion or spin–orbit coupling. Each charge starts from its own lowest site, structure and spin, which a search of many sites, rebonded shapes and random moves had found in r²SCAN and HSE06, without strain and with an older build. HSE06 relaxed the atoms to 0.005 eV/Å without strain, and to 0.01 at each strain of the series. DD-r²SCAN and r²SCAN each moved the atoms again, without strain. Each method has its own lattice and elastic constants, and its cutoff's middle is 390 eV in HSE06, 450 eV in DD-r²SCAN and 450 eV in r²SCAN. DD-r²SCAN is a dielectric-dependent global hybrid on r²SCAN, whose 13.3% of exact exchange is the inverse of r²SCAN's optical permittivity. Each relaxed cell was searched for lower electronic states. A strained one starts from the unstrained structure and magnetic order, so another form may come lower under strain. Dipoles come from the stress less the perfect supercell's, averaged over the defect's own symmetry. Charged formation energies have Kumagai and Oba's correction, with r²SCAN's static permittivity and its slope in the strain. Their dipoles take the band edge's own slope, in place of the program's estimated offset.", "known_error": "Against measurements, and as a share of their mean size, HSE06 missed the volumes of 12 dopants in Si, Ge, GaAs and diamond by 20% on average, the pressure shifts of 16 levels in Si, Ge, GaAs and InP by 19%, and the traceless dipoles of 6 defects in Si and diamond by 26%, with every clear sign right. Most of those levels' shifts are largely the band's own. No other host was checked, and so no oxide or nitride.", "definitions": "Strain and stress are positive in tension. The conventional cell's a lies along x and its b in the plane of x and y, and tensors are listed as xx, yy, zz, yz, xz and xy. The elastic dipole is minus the formation energy's slope in the strain, with the atoms' chemical potentials fixed. The relaxation volume is that energy's slope in the pressure, where 1 Å³ is 6.24 meV/GPa. It's the crystal's change of volume at a fixed number of sites. An atom's listed neighbours are only its nearest, and may leave out bonds that are over about a tenth longer. A charged defect's values depend on where its electrons go, and have the Fermi level tied to the valence band's top unless they name the conduction band. Where a strain splits either edge, dipoles and slopes take its mean, while the series takes the highest valence state and the lowest conduction one. Under biaxial strain the crystal is a film on the named plane with a free face, and under uniaxial stress a bar along the named direction with free sides, both by linear elasticity.", "notes": [], "host_crystal": {"space_group": "F-43m", "a_b_c_Å": {"HSE06": [6.564, 6.564, 6.564], "DD-r²SCAN": [6.542, 6.542, 6.542], "r²SCAN": [6.557, 6.557, 6.557]}, "volume_per_atom_Å3": {"HSE06": 35.35, "DD-r²SCAN": 34.99, "r²SCAN": 35.25}, "bulk_modulus_GPa": {"HSE06": 40, "DD-r²SCAN": 42, "r²SCAN": 40}, "elastic_constants_in_HSE06_GPa": {"C11": 52, "C12": 33, "C44": 20}, "band_gap_eV": {"HSE06": 1.5, "DD-r²SCAN": 1.83, "r²SCAN": 1.17}, "gap_under_pressure_meV_per_GPa": {"HSE06": 86.0, "DD-r²SCAN": 83.7, "r²SCAN": 79.7}, "dipole_to_add_per_unit_charge_for_the_conduction_band_in_HSE06_eV": [3.4, 3.4, 3.4, 0.0, 0.0, 0.0]}, "states": [{"charge": 1, "net_spin_μB": 0, "structure_in_HSE06": {"point_group_within_0.04_Å": "-43m", "in_words": "One In has 4 Te at 2.82 Å, and lies on a site of Cd, which in the perfect crystal has 4 neighbours at a mean 2.84 Å.", "nearest_atoms_Å": ["In 0.00 0.00 0.00", "Te -1.63 -1.63 -1.63", "Te 1.63 1.63 -1.63", "Te 1.63 -1.63 1.63", "Te -1.63 1.63 1.63"]}, "Bader_charges_and_volumes_in_HSE06": "In +0.89 e and 25.0 Å³; the perfect host's Cd +0.63 e and 24.9 Å³; the perfect host's Te -0.63 e and 45.7 Å³", "elastic_dipole_eV": {"HSE06": [1.6, 1.6, 1.6, 0.0, 0.0, 0.0], "DD-r²SCAN": [1.7, 1.7, 1.7, 0.0, 0.0, 0.0], "r²SCAN": [1.8, 1.8, 1.8, 0.0, 0.0, 0.0]}, "relaxation_volume_Å3": {"HSE06": 6.5, "DD-r²SCAN": 6.4, "r²SCAN": 7.0}, "relaxation_volume_with_the_Fermi_level_at_the_conduction_band_Å3": {"HSE06": 20.3, "DD-r²SCAN": 19.8, "r²SCAN": 19.7}, "slopes_of_the_formation_energy": {"meV_per_%_of_biaxial_strain": {"(0 0 1)": {"HSE06": -11, "DD-r²SCAN": -11, "r²SCAN": -11}}, "meV_per_%_of_strain_under_uniaxial_stress": {"[1 1 0]": {"HSE06": -6, "DD-r²SCAN": -6, "r²SCAN": -6}}}}], "agreement_of_the_methods": "Each of the defect's volumes and slopes has 3 methods. Of the 3 that aren't close to zero, they agree on every sign, and their range is a median 3% of the largest size.", "series_in_HSE06": {"hydrostatic_pressure": {"volume_change_%": [-1.5, 0.0, 1.5], "pressure_GPa": [0.61, 0.0, -0.57], "band_gap_eV": [1.552, 1.501, 1.45], "charge_+1": {"change_in_formation_energy_meV": [25, 0, -24], "the_same_at_the_conduction_band_meV": [76, 0, -74], "mean_distance_from_In_to_its_4_nearest_Te_Å": [2.812, 2.823, 2.834]}}, "biaxial_strain_on_(0 0 1)": {"strain_%": [-2.0, -1.0, 0.0, 1.0, 2.0], "stress_GPa": [-0.88, -0.43, 0.0, 0.41, 0.79], "volume_change_per_unit_strain": 0.7, "band_gap_eV": [1.487, 1.497, 1.501, 1.427, 1.356], "rise_of_the_valence_top_beyond_its_mean_slope_meV": [56, 27, 0, 48, 92], "what_spin–orbit_coupling_would_add_to_that_rise_meV": [2, 1, 0, -23, -43], "charge_+1": {"change_in_formation_energy_meV": [79, 38, 0, 37, 70], "the_same_at_the_conduction_band_meV": [66, 35, 0, -36, -75], "mean_distance_from_In_to_its_4_nearest_Te_Å": [2.813, 2.818, 2.823, 2.828, 2.834]}}, "uniaxial_stress_along_[1 1 0]": {"strain_%": [-1.0, 0.0, 1.0], "stress_GPa": [-0.42, 0.0, 0.41], "volume_change_per_unit_strain": 0.35, "band_gap_eV": [1.472, 1.501, 1.464], "rise_of_the_valence_top_beyond_its_mean_slope_meV": [40, 0, 24], "what_spin–orbit_coupling_would_add_to_that_rise_meV": [-18, 0, -5], "charge_+1": {"change_in_formation_energy_meV": [45, 0, 18], "the_same_at_the_conduction_band_meV": [17, 0, -18], "mean_distance_from_In_to_its_4_nearest_Te_Å": [2.82, 2.823, 2.826]}}}, "run_times": ["HSE06 relaxation and search for lower states of the perfect supercell, in the DFT code (256 atoms): 171 s on one H100.", "HSE06 relaxation and search for lower states, in the DFT code (256 atoms): 171 s on one H100.", "HSE06 relaxations and searches for lower states under strain of the perfect supercell, in the DFT code, 3 runs (256 atoms): 313 to 651 s each on one H100.", "HSE06 relaxations and searches for lower states under strain, in the DFT code (256 atoms): 1,314 s on one H100.", "DD-r²SCAN relaxation and search for lower states of the perfect supercell, in the DFT code (256 atoms): 246 s on one H100.", "DD-r²SCAN relaxation and search for lower states, in the DFT code (256 atoms): 259 s on one H100.", "r²SCAN relaxation and search for lower states of the perfect supercell, in the DFT code (256 atoms): 874 s on 32 vCPUs (Intel Xeon).", "r²SCAN relaxation and search for lower states, in the DFT code (256 atoms): 779 s on 32 vCPUs (AMD EPYC 9755)."]}